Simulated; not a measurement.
{"property": "nucleation of a metal on a surface: a small cluster, flat against heaped", "metal": "Al", "atoms": 2, "substrate": "Cu(100)", "series": ["Al clusters on Cu(100), by the number of atoms", "Clusters of 2 atoms on Cu(100), by the metal", "Clusters of 2 Al atoms, by the substrate"], "slab": "The slab was cut from the bulk crystal, and its lowest 32 atoms are held. Its cell has 80 atoms.", "method": "Plane-wave PAW DFT, with a dipole correction, a 3×3 k-mesh and 0.15 eV of Gaussian smearing, from which the energies are extrapolated to none. r²SCAN+rVV10 (cutoff 450 eV) chose the structures. RPBE (420 eV) and PBEsol (420 eV) relaxed those again wherever they give a value, with no wider search. Each of these has its own lattice constant. In the DFT code each final energy had a search for lower electronic states with collinear spins, which doesn't try every magnetic order. There is no spin–orbit, zero-point or thermal term, and no vibrations were calculated. The free atom is in each method's lowest state, which needn't be the real atom's.", "search": "The learned potentials PET-MAD-S v1.6.0 and PET-OMat-S v1.0.0 (with D3) relaxed 200 random, grown and altered starts, and any that split or came within 4.3 Å of its periodic image was dropped. r²SCAN+rVV10 at 450 eV on a 2×2 k-mesh shifted off Γ began to relax 5 of their low structures, and went on with 3, of which 1 had the full settings. A potential also chose some of the relaxations' steps, but every structure here ends on DFT's own forces (at most 0.06 eV/Å, or 0.08 in the other relaxed methods).", "definitions": "A cluster is heaped if an atom sits on top of others, or stands over 1.2 Å above one and clearly further from the slab, so an upright one counts. Any other is called flat, and can be tilted, puckered or even three-dimensional. Either may be a saddle. One under which a bond of the slab has parted counts apart, as reacted. Reactions, alloying and defects weren't searched for. But for their difference, the energies are of the lower of flat and heaped, and a positive binding is a gain.", "known_errors": "This method missed our own marks against measurements. In r²SCAN+rVV10, dimers' binding on metals had a median error of 47% (0.09 eV; always guessing the measured median gives 34%), too strong in 6 of 14, with the right sign in 10 of 11 changes over 0.1 eV. Lone atoms' binding, nearly all on metals, had a median error of 26% (0.53 eV; always guessing the measured median gives 15%), too strong in 21 of 26, with the right sign in 48 of 62 changes over 0.1 eV. Whether the flat cluster of six is the lower gave the observed wetting in 50 of 59 pairs, and wrongly said 'wets' in 9 and 'does not wet' in 0, while guessing that metals alone are wetted gets 50. No nitride, silica or passivated face was among these. A search of twice the effort from another seed, on 25 random pairs of this sort, ended over 0.1 eV lower for 8 of 129 structures and as much higher for 1 (by at most 1.2 eV, or 11% of that one's binding against free atoms). It found 6 forms that the first hadn't, and missed 3. With a denser mesh (and a metal one layer thicker) or a wider sheet, the binding per atom of 12 clusters of four against free atoms moved by at most 0.09 eV (2%). Heaped less flat moved by at most 0.11 eV (10% of its mean size), but for one case whose new search missed the lowest heap, by 2.0 eV.", "energies_eV": {"binding per atom, against lone adatoms": {"r²SCAN+rVV10": 0.07, "RPBE": 0.07, "PBEsol": 0.06}, "binding of the last atom, against a lone adatom": {"r²SCAN+rVV10": 0.15, "RPBE": 0.15, "PBEsol": 0.13}, "energy per atom over the bulk metal": {"r²SCAN+rVV10": -0.12, "RPBE": 0.05, "PBEsol": -0.1}, "binding per atom, against free atoms": {"r²SCAN+rVV10": 3.86, "RPBE": 3.11, "PBEsol": 3.91}}, "agreement_on_the_sign": {"binding per atom, against lone adatoms": "all 3 methods agree"}, "forms_not_found": {"heaped": "Of the heaped structures that r²SCAN+rVV10 followed, 1 became flat."}, "structures_in_r²SCAN+rVV10": {"surface_cell_ang": [[10.07, 0.0], [0.0, 10.07]], "flat": {"shape": "a line", "raised_atoms": 0, "distances_between_neighbours_ang": [2.65], "each_atom's_nearest_in_the_slab_ang": ["Cu 2.40, Cu 2.40, Cu 2.47, Cu 2.47", "Cu 2.40, Cu 2.40, Cu 2.47, Cu 2.47"], "heights_over_the_clean_slab's_highest_atom_but_H_ang": [1.63, 1.63], "largest_move_of_a_slab_atom_but_H_ang": 0.12, "bader_charge_e": 1.86, "atoms'_Hirshfeld_moments_muB": [0.0, 0.0], "moment_of_the_cell_muB": 0.0, "work_function_eV": 4.45, "binding_within_the_cluster_lifted_off_and_frozen_eV": 1.63, "binding_of_that_frozen_cluster_to_the_slab_eV": 6.09, "distance_to_its_periodic_image_ang": 7.4, "atoms_from_its_middle_ang": ["Al 1.32 0.00 0.00", "Al -1.32 0.00 0.00"], "nearest_slab_atoms_ang": ["Cu 2.57 1.29 -1.59", "Cu 2.57 -1.29 -1.59", "Cu -2.57 1.29 -1.59", "Cu -2.57 -1.29 -1.59", "Cu 0.00 1.37 -1.58", "Cu 0.00 -1.37 -1.58", "Cu -1.24 0.00 -3.33", "Cu 1.24 0.00 -3.33"]}}, "lone_adatom": {"binding_against_the_free_atom_eV": {"r²SCAN+rVV10": 3.79, "RPBE": 3.04, "PBEsol": 3.85}, "in_r²SCAN+rVV10": {"each_atom's_nearest_in_the_slab_ang": ["Cu 2.42, Cu 2.42, Cu 2.42, Cu 2.42"], "heights_over_the_clean_slab's_highest_atom_but_H_ang": [1.63], "largest_move_of_a_slab_atom_but_H_ang": 0.06, "bader_charge_e": 0.97, "atoms'_Hirshfeld_moments_muB": [0.0], "moment_of_the_cell_muB": 0.0, "work_function_eV": 4.52}}, "free_atom's_unpaired_electrons": {"r²SCAN+rVV10": 1.0, "RPBE": 1.0, "PBEsol": 1.0}, "bulk_metal_cohesive_energy_eV": {"r²SCAN+rVV10": 3.74, "RPBE": 3.16, "PBEsol": 3.81}, "clean_slab_in_r²SCAN+rVV10": {"work_function_eV": 4.6}, "run_times": ["search for a cluster's structures on the learned potential PET-MAD-S v1.6.0, 2 runs (81 to 82 atoms): 215 to 387 s each on 8 vCPUs (AMD EPYC, Intel Xeon).", "search for a cluster's structures on the learned potential PET-OMat-S v1.0.0, 2 runs (81 to 82 atoms): 144 to 165 s each on 8 vCPUs (AMD EPYC, Intel Xeon).", "r²SCAN+rVV10 points of a first look at a cluster (first steps chosen on PET-MAD-S v1.6.0, corrected to them), in the DFT code, 3 runs (81 to 82 atoms): 84 to 136 s each on 8 vCPUs (AMD EPYC, AMD EPYC 9755).", "r²SCAN+rVV10 points of a first look at a cluster (first steps chosen on PET-OMat-S v1.0.0, corrected to them), in the DFT code, 4 runs (81 to 82 atoms): 75 to 145 s each on 8 vCPUs (AMD EPYC, Intel Xeon).", "r²SCAN+rVV10 points that relax a cluster (first steps chosen on PET-OMat-S v1.0.0, corrected to them), in the DFT code (82 atoms): 927 s on 8 vCPUs (Intel Xeon).", "r²SCAN+rVV10 points that relax a cluster, with the search for lower states (first steps chosen on PET-OMat-S v1.0.0, corrected to them), in the DFT code (82 atoms): 1,218 s on 16 vCPUs (Intel Xeon 6975P-C).", "RPBE points that relax a cluster, with the search for lower states (first steps chosen on PET-OMat-S v1.0.0, corrected to them), in the DFT code (82 atoms): 335 s on 16 vCPUs (AMD EPYC).", "PBEsol points that relax a cluster, with the search for lower states (first steps chosen on PET-OMat-S v1.0.0, corrected to them), in the DFT code (82 atoms): 285 s on 16 vCPUs (AMD EPYC).", "r²SCAN+rVV10 single points of a cluster lifted off its slab, with the search for lower states, in the DFT code (2 atoms): 198 s on 8 vCPUs (AMD EPYC 9755).", "r²SCAN+rVV10 relaxation of a bulk metal in the DFT code, 2 runs (1 atoms): 7 to 8 s each on 8 vCPUs (AMD EPYC).", "r²SCAN+rVV10 relaxation of a clean slab (80 atoms): 418 s on 16 vCPUs (AMD EPYC).", "test of whether clusters break a slab's bonds, on the learned potential PET-MAD-S v1.6.0 (84 atoms): 126 s on 4 vCPUs (AMD EPYC).", "test of whether clusters break a slab's bonds, on the learned potential PET-OMat-S v1.0.0 (84 atoms): 101 s on 4 vCPUs (AMD EPYC).", "r²SCAN+rVV10 points that relax a cluster, with the search for lower states (first steps chosen on PET-MAD-S v1.6.0, corrected to them), in the DFT code (81 atoms): 677 s on 16 vCPUs (Intel Xeon).", "RPBE relaxation of a bulk metal in the DFT code, 2 runs (1 atoms): 6 s each on 8 vCPUs (AMD EPYC).", "RPBE relaxation of a clean slab, 2 runs (80 atoms): 22 to 231 s each on 16 vCPUs (AMD EPYC).", "RPBE points that relax a cluster, with the search for lower states (first steps chosen on PET-MAD-S v1.6.0, corrected to them), in the DFT code (81 atoms): 262 s on 16 vCPUs (AMD EPYC).", "PBEsol relaxation of a bulk metal in the DFT code, 2 runs (1 atoms): 5 to 7 s each on 8 vCPUs (AMD EPYC).", "PBEsol relaxation of a clean slab, 2 runs (80 atoms): 21 to 212 s each on 16 vCPUs (AMD EPYC).", "PBEsol points that relax a cluster, with the search for lower states (first steps chosen on PET-MAD-S v1.6.0, corrected to them), in the DFT code (81 atoms): 243 s on 16 vCPUs (Intel Xeon).", "r²SCAN+rVV10 single point of a clean slab, with the search for lower states, in the DFT code (80 atoms): 384 s on 16 vCPUs (AMD EPYC).", "r²SCAN+rVV10 states of a free atom in the DFT code (1 atoms): 222 s on 8 vCPUs (AMD EPYC).", "RPBE single point of a clean slab, with the search for lower states, in the DFT code (80 atoms): 235 s on 16 vCPUs (AMD EPYC).", "RPBE states of a free atom in the DFT code (1 atoms): 41 s on 8 vCPUs (AMD EPYC).", "PBEsol single point of a clean slab, with the search for lower states, in the DFT code (80 atoms): 212 s on 16 vCPUs (AMD EPYC).", "PBEsol states of a free atom in the DFT code (1 atoms): 65 s on 8 vCPUs (AMD EPYC)."]}